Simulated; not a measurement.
{"formula": "Cu3TaTeSe3", "space_group": "R3m", "property": "Raman spectrum", "method": {"name": "harmonic modes at Γ, from force constants, Born charges and Raman tensors by perturbation theory in r²SCAN, with Placzek's formula for a powder's areas at 532 nm and 300 K, off resonance", "program": "The DFT code, with our own scripts for the modes, their symmetries and their areas", "known_error": "In our tests on 40 insulators, half of 110 measured Raman lines were met within 1.4%, and nine in ten within 7%; the line of largest area was the one that is measured strongest in 8 of 10 crystals (whose spectra we took from memory), and no efficiency was set against a measured one."}, "notes": ["Strongest means of largest area. Widths aren't calculated, and a narrow line may stand taller.", "Only a few kinds of bond are examined in naming a mode's motion, so it may also stretch others.", "Polar modes are given at their transverse frequencies, with only the Raman area that is scattered within about 15 cm⁻¹ of those. Their longitudinal and oblique waves scatter at other frequencies, and are left out of the lines, the total and the shares.", "Copper's filled 3d levels lie too high in r²SCAN, which often makes the gap far too narrow, so the electrons' response may be several times too large.", "Stability away from Γ wasn't calculated.", "The values leave out spin–orbit coupling.", "The remaining notes are on the crystal's structure and ground state.", "r²SCAN puts Cu's and Ag's filled d levels too high, so such a compound's gap is typically 0.6 to 1.1 eV too narrow, and can close."], "caution": "Some of these results are doubtful; see the notes after them.", "structure": {"cell": {"a": 8.197, "c": 9.766}, "sites": [["Cu", "9b", 0.1654, 0.8346, 0], ["Ta", "3a", 0, 0, 0.1674], ["Te", "3a", 0, 0, 0.4388], ["Se", "9b", 0.1716, 0.8284, 0.7498]], "relaxed_in": "r²SCAN", "starting_structure": "a guess, made by putting other elements into another crystal's structure, and relaxing or resizing it with learned potentials"}, "values": {"lines_allowed_by_symmetry": 12, "strongest_line_cm-1": 216, "strongest_line_percent_of_area": 37, "strongest_line_efficiency_1e-9_per_cm_per_sr": 2300, "total_efficiency_1e-9_per_cm_per_sr": 6100, "lines": [{"frequency_cm-1": 71, "symmetry": "E", "area_percent_of_strongest": 5, "kinetic_energy_and_motion": "Cu 49%, Te 27%, Se 23%"}, {"frequency_cm-1": 112, "symmetry": "E", "area_percent_of_strongest": 38, "kinetic_energy_and_motion": "Ta 40%, Se 29%, Cu 20%"}, {"frequency_cm-1": 116, "symmetry": "A1", "area_percent_of_strongest": 14, "kinetic_energy_and_motion": "Se 29%, Te 26%, Ta 22%"}, {"frequency_cm-1": 134, "symmetry": "A1", "area_percent_of_strongest": 3, "kinetic_energy_and_motion": "Cu 86%"}, {"frequency_cm-1": 136, "symmetry": "E", "area_percent_of_strongest": 4, "kinetic_energy_and_motion": "Cu 86%"}, {"frequency_cm-1": 154, "symmetry": "E", "area_percent_of_strongest": 38, "kinetic_energy_and_motion": "Te 39%, Se 30%, Cu 30%"}, {"frequency_cm-1": 171, "symmetry": "E", "area_percent_of_strongest": 18, "kinetic_energy_and_motion": "Se 68%, Cu 30%; stretches Cu–Se"}, {"frequency_cm-1": 178, "symmetry": "E", "area_percent_of_strongest": 4, "kinetic_energy_and_motion": "Cu 53%, Se 46%; stretches Cu–Se"}, {"frequency_cm-1": 186, "symmetry": "A1", "area_percent_of_strongest": 3, "kinetic_energy_and_motion": "Cu 55%, Se 45%; stretches Cu–Se"}, {"frequency_cm-1": 216, "symmetry": "A1", "area_percent_of_strongest": 100, "kinetic_energy_and_motion": "Te 49%, Se 26%, Ta 18%"}, {"frequency_cm-1": 261, "symmetry": "A1", "area_percent_of_strongest": 41, "kinetic_energy_and_motion": "Se 68%, Ta 23%; stretches Ta–Se"}, {"frequency_cm-1": 278, "symmetry": "E", "area_percent_of_strongest": "<1", "kinetic_energy_and_motion": "Se 60%, Ta 34%; stretches Ta–Se"}], "optical_modes_by_where_symmetry_allows_them": {"Raman and infrared": "5A1 + 7E", "neither Raman nor infrared": "2A2"}, "mean_electronic_permittivity": 7.04}, "ground_state": {"method": "r²SCAN", "program": "dft", "energy_above_hull_meV_per_atom": 0, "magnetic_order": "none"}, "notes_on_the_results": {"notes": ["In the vibration at 216 cm⁻¹, with the largest move of an atom taken as 0.1 Å, the first-order changes of length include +0.03 Å for Ta–Se (2.44 Å long), +0.07 Å for Cu–Te (2.60 Å long) and +0.15 Å for Ta–Te (2.65 Å long).", "With a least direct gap of only 2.07 eV in r²SCAN, the Raman strengths are rough, and in our test a gap of 1.2 eV gave ZnO the wrong strongest line. They grow fast as a gap narrows, so any error in the gap shows in them, and a laser of 2.33 eV that is near the real gap, or above it, gives other strengths, by resonance."]}, "run_times": {"this_property": ["r²SCAN DFPT Γ-point phonons, permittivity and Born charges with their ground state (8 atoms, 108 k-points, further k-points of its own for the field's response): 37 s on 16 vCPUs (AMD EPYC).", "r²SCAN DFPT Raman tensors and χ⁽²⁾ with their ground state (8 atoms, 4×4×4 k-mesh, 6×6×6 k-mesh for the density and further k-points of its own for the field's response): 98 s on 16 vCPUs (AMD EPYC).", "Together these used 36 vCPU-minutes."]}}